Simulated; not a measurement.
{"formula": "Ca4Zn3Ga5", "space_group": "Pm", "property": "Bader charges", "method": {"name": "r²SCAN, with Bader's analysis of the density", "program": "our DFT code", "known_error": "In our tests on over 100 crystals, our DFT code's and VASP's mean charges of an element differed by 0.01 e in the median, and by about 0.3 e at most, in perchlorates, where our DFT code's match a calculation with all the electrons."}, "notes": ["Sites are numbered by element in the order of the structure's list, and are given only where an element's atoms differ by 0.05 e or more.", "A Bader charge is not an oxidation state: in a salt it's usually smaller, and in an alloy it also counts how the atoms share the space.", "Our own script averages the atoms' charges, and gives any maximum of the density on a bond between two like atoms of a non-metal or metalloid to those atoms.", "Electrons between the atoms, as in an electride, count as an atom's unless the density has a maximum there."], "structure": {"cell": {"a": 7.291, "b": 4.445, "c": 7.671, "beta": 89.99}, "sites": [["Ca", "1a", 0, 0, 0], ["Ca", "1a", 0.494, 0, 0.0869], ["Ca", "1b", 0.0008, 0.5, 0.5881], ["Ca", "1b", 0.4958, 0.5, 0.5017], ["Zn", "1a", 0.1904, 0, 0.3788], ["Zn", "1a", 0.6872, 0, 0.713], ["Zn", "1b", 0.3082, 0.5, 0.8773], ["Ga", "1a", 0.3, 0, 0.7059], ["Ga", "1a", 0.8006, 0, 0.3872], ["Ga", "1b", 0.193, 0.5, 0.2062], ["Ga", "1b", 0.6902, 0.5, 0.8791], ["Ga", "1b", 0.8086, 0.5, 0.2069]], "relaxed_in": "r²SCAN", "starting_structure": "a guess, made by putting other elements into another crystal's structure, and relaxing or resizing it with learned potentials"}, "values": {"mean_charges_e": {"Ca": 1.35, "Zn": -0.52, "Ga": -0.76}, "charges_of_unlike_sites_e": {"Ga1": -0.83, "Ga2": -0.76, "Ga3": -0.79, "Ga4": -0.78, "Ga5": -0.66}, "mean_basin_volumes_Å3": {"Ca": 14.4, "Zn": 21.7, "Ga": 25.2}}, "ground_state": {"method": "r²SCAN", "program": "our DFT code", "energy_above_hull_meV_per_atom": 2, "magnetic_order": "none"}, "run_times": {"this_property": ["Our DFT code, r²SCAN single point with Bader charges (12 atoms, 360 k-points): 19 s on 16 vCPUs (AMD EPYC)."]}}